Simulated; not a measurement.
{"property": "nucleation of a metal on a surface: a small cluster, flat against heaped", "metal": "Mg", "atoms": 2, "substrate": "bare TiN(100)", "series": ["Mg clusters on bare TiN(100), by the number of atoms", "Clusters of 2 atoms on bare TiN(100), by the metal", "Clusters of 2 Mg atoms, by the substrate"], "slab": "The slab was cut from the bulk crystal, with 4 atomic layers. The lowest 2 are held at the bulk's places. Its cell has 104 atoms. ", "method": "Plane-wave PAW DFT, with a dipole correction, a 3×3 k-mesh and 0.15 eV of Gaussian smearing, from which the energies are extrapolated to none. r²SCAN+rVV10 (cutoff 510 eV) chose the structures. RPBE (510 eV) and PBEsol (510 eV) relaxed those again wherever they give a value, with no wider search. All are on r²SCAN+rVV10's lattice. In the DFT code each final energy had a search for lower electronic states with collinear spins, which doesn't try every magnetic order. There is no spin–orbit, zero-point or thermal term, and no vibrations were calculated. The free atom is in each method's lowest state, which needn't be the real atom's.", "search": "The learned potentials PET-MAD-S v1.6.0 and PET-OMat-S v1.0.0 (with D3) and a third one relaxed 350 random, grown and altered starts, and any that split or came within 4.3 Å of its periodic image was dropped. r²SCAN+rVV10 at 450 eV on a 2×2 k-mesh shifted off Γ began to relax 11 of their low structures, and went on with 4, of which 1 had the full settings. A potential also chose some of the relaxations' steps, but every structure here ends on DFT's own forces (at most 0.06 eV/Å, or 0.08 in the other relaxed methods).", "definitions": "A cluster is heaped if an atom sits on top of others, or stands over 1.2 Å above one and clearly further from the slab, so an upright one counts. Any other is called flat, and can be tilted, puckered or even three-dimensional. Either may be a saddle. One under which a bond of the slab has parted counts apart, as reacted. Reactions, alloying and defects weren't searched for. But for their difference, the energies are of the lower of flat and heaped, and a positive binding is a gain.", "known_errors": "This method missed our own marks against measurements. In r²SCAN+rVV10, dimers' binding on metals had a median error of 47% (0.09 eV; always guessing the measured median gives 34%), too strong in 6 of 14, with the right sign in 10 of 11 changes over 0.1 eV. Lone atoms' binding, nearly all on metals, had a median error of 26% (0.53 eV; always guessing the measured median gives 15%), too strong in 21 of 26, with the right sign in 48 of 62 changes over 0.1 eV. Whether the flat cluster of six is the lower gave the observed wetting in 50 of 59 pairs, and wrongly said 'wets' in 9 and 'does not wet' in 0, while guessing that metals alone are wetted gets 50. No nitride, silica or passivated face was among these. A search of twice the effort from another seed, on 25 random pairs of this sort, ended over 0.1 eV lower for 8 of 129 structures and as much higher for 1 (by at most 1.2 eV, or 11% of that one's binding against free atoms). It found 6 forms that the first hadn't, and missed 3. With a denser mesh (and a metal one layer thicker) or a wider sheet, the binding per atom of 12 clusters of four against free atoms moved by at most 0.09 eV (2%). Heaped less flat moved by at most 0.11 eV (10% of its mean size), but for one case whose new search missed the lowest heap, by 2.0 eV.", "energies_eV": {"binding per atom, against lone adatoms": {"r²SCAN+rVV10": 0.3, "RPBE": 0.24, "PBEsol": 0.28}, "binding of the last atom, against a lone adatom": {"r²SCAN+rVV10": 0.59, "RPBE": 0.48, "PBEsol": 0.56}, "energy per atom over the bulk metal": {"r²SCAN+rVV10": 0.69, "RPBE": 0.85, "PBEsol": 0.72}, "binding per atom, against free atoms": {"r²SCAN+rVV10": 1.13, "RPBE": 0.48, "PBEsol": 1.0}}, "agreement_on_the_sign": {"binding per atom, against lone adatoms": "all 3 methods agree"}, "forms_not_found": {"heaped": "Of the heaped structures that r²SCAN+rVV10 followed, 3 became flat."}, "structures_in_r²SCAN+rVV10": {"surface_cell_ang": [[10.77, 0.0], [0.0, 10.77]], "flat": {"shape": "a line", "raised_atoms": 0, "distances_between_neighbours_ang": [3.01], "each_atom's_nearest_in_the_slab_ang": ["N 2.14", "N 2.14"], "heights_over_the_clean_slab's_highest_atom_but_H_ang": [2.12, 2.12], "largest_move_of_a_slab_atom_but_H_ang": 0.07, "atoms'_Hirshfeld_moments_muB": [0.0, 0.0], "moment_of_the_cell_muB": 0.0, "work_function_eV": 3.55, "binding_within_the_cluster_lifted_off_and_frozen_eV": 0.03, "binding_of_that_frozen_cluster_to_the_slab_eV": 2.22, "distance_to_its_periodic_image_ang": 8.4, "atoms_from_its_middle_ang": ["Mg 1.25 -0.84 0.00", "Mg -1.25 0.84 0.00"], "nearest_slab_atoms_ang": ["N -1.24 0.82 -2.14", "N 1.24 -0.82 -2.14", "Ti 1.67 -2.94 -2.22", "Ti -1.67 2.94 -2.22", "Ti 3.35 -0.42 -2.22", "Ti -3.35 0.42 -2.22", "Ti 0.86 1.29 -2.24", "Ti -0.86 -1.29 -2.24"]}}, "lone_adatom": {"binding_against_the_free_atom_eV": {"r²SCAN+rVV10": 0.83, "RPBE": 0.24, "PBEsol": 0.72}, "in_r²SCAN+rVV10": {"each_atom's_nearest_in_the_slab_ang": ["N 2.16"], "heights_over_the_clean_slab's_highest_atom_but_H_ang": [2.17], "largest_move_of_a_slab_atom_but_H_ang": 0.07, "bader_charge_e": 0.4, "atoms'_Hirshfeld_moments_muB": [0.0], "moment_of_the_cell_muB": 0.0, "work_function_eV": 3.38}}, "free_atom's_unpaired_electrons": {"r²SCAN+rVV10": 0.0, "RPBE": 0.0, "PBEsol": 0.0}, "bulk_metal_cohesive_energy_eV": {"r²SCAN+rVV10": 1.82, "RPBE": 1.33, "PBEsol": 1.72}, "clean_slab_in_r²SCAN+rVV10": {"work_function_eV": 2.77}, "run_times": ["relaxations with a learned potential, and not DFT, 4 runs (105 to 106 atoms): 1 to 10 s each on one shared H100.", "search for a cluster's structures on the learned potential PET-MAD-S v1.6.0, 2 runs (105 to 106 atoms): 115 to 432 s each on 8 vCPUs (AMD EPYC).", "search for a cluster's structures on the learned potential PET-OMat-S v1.0.0, 2 runs (105 to 106 atoms): 84 to 260 s each on 8 vCPUs (AMD EPYC).", "r²SCAN+rVV10 points of a first look at a cluster, in the DFT code, 3 runs (105 to 106 atoms): 11 to 17 s each on one H100.", "r²SCAN+rVV10 points of a first look at a cluster (first steps chosen on PET-MAD-S v1.6.0, corrected to them), in the DFT code, 6 runs (105 to 106 atoms): 18 to 21 s each on one H100.", "r²SCAN+rVV10 points of a first look at a cluster (first steps chosen on PET-OMat-S v1.0.0, corrected to them), in the DFT code, 9 runs (105 to 106 atoms): 17 to 44 s each on one H100.", "r²SCAN+rVV10 points that relax a cluster (first steps chosen on PET-MAD-S v1.6.0, corrected to them), in the DFT code, 2 runs (105 to 106 atoms): 18 to 20 s each on one H100.", "r²SCAN+rVV10 points that relax a cluster (first steps chosen on PET-OMat-S v1.0.0, corrected to them), in the DFT code, 4 runs (105 to 106 atoms): 21 to 49 s each on one H100.", "r²SCAN+rVV10 points that relax a cluster, with the search for lower states (first steps chosen on PET-MAD-S v1.6.0, corrected to them), in the DFT code, 2 runs (105 to 106 atoms): 58 to 107 s each on one H100.", "RPBE points that relax a cluster, with the search for lower states (first steps chosen on PET-MAD-S v1.6.0, corrected to them), in the DFT code, 2 runs (105 to 106 atoms): 45 to 59 s each on one H100.", "PBEsol points that relax a cluster, with the search for lower states (first steps chosen on PET-MAD-S v1.6.0, corrected to them), in the DFT code, 2 runs (105 to 106 atoms): 40 to 41 s each on one H100.", "r²SCAN+rVV10 single points of a cluster lifted off its slab, with the search for lower states, in the DFT code (2 atoms): 9 s on one H100.", "r²SCAN+rVV10 relaxation of a clean slab (104 atoms): 848 s on 16 vCPUs (AMD EPYC).", "test of whether clusters break a slab's bonds, on the learned potential PET-MAD-S v1.6.0 (108 atoms): 84 s on 4 vCPUs (Intel Xeon).", "test of whether clusters break a slab's bonds, on the learned potential PET-OMat-S v1.0.0 (108 atoms): 66 s on 4 vCPUs (Intel Xeon).", "drawing of a cluster's random starts, 14 runs (105 to 110 atoms): 2 to 5 s each on 4 vCPUs (AMD EPYC).", "RPBE relaxation of a clean slab, 2 runs (104 atoms): 47 to 375 s each on 16 vCPUs (AMD EPYC).", "PBEsol relaxation of a clean slab, 2 runs (104 atoms): 39 to 333 s each on 16 vCPUs (AMD EPYC).", "r²SCAN+rVV10 single point of a clean slab, with the search for lower states, in the DFT code (104 atoms): 805 s on 16 vCPUs (AMD EPYC).", "r²SCAN+rVV10 states of a free atom in the DFT code (1 atoms): 47 s on 8 vCPUs (AMD EPYC).", "r²SCAN+rVV10 relaxation of a bulk metal in the DFT code (2 atoms): 13 s on 8 vCPUs (AMD EPYC).", "RPBE single point of a clean slab, with the search for lower states, in the DFT code (104 atoms): 346 s on 16 vCPUs (AMD EPYC).", "RPBE states of a free atom in the DFT code (1 atoms): 10 s on 8 vCPUs (AMD EPYC).", "RPBE relaxation of a bulk metal in the DFT code (2 atoms): 11 s on 8 vCPUs (AMD EPYC).", "PBEsol single point of a clean slab, with the search for lower states, in the DFT code (104 atoms): 349 s on 16 vCPUs (AMD EPYC).", "PBEsol states of a free atom in the DFT code (1 atoms): 8 s on 8 vCPUs (AMD EPYC).", "PBEsol relaxation of a bulk metal in the DFT code (2 atoms): 9 s on 8 vCPUs (AMD EPYC)."]}